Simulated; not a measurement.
{"formula": "Fr2AgAsS4", "space_group": "P-1", "property": "orbital make-up of the electronic states", "method": {"name": "r²SCAN+rVV10, with Löwdin's projections of the states", "program": "our DFT code", "known_error": "In our tests on 61 crystals, our DFT code and VASP agreed within 0.05 eV on a centre and 1 point on a share nine times in ten, but another choice of orbitals often changes a share by 10 to 60% of itself, and typically moves a centre by 0.1 eV, or by 0.3 for an early metal's d and 0.7 for a metal's p."}, "notes": ["Our DFT code projects the states on free atoms' orbitals, made orthogonal by Löwdin's method, and our own script averages over energy, so counts and shares are approximate.", "A shell's centre is the mean energy of the middle 80% of its filled states, over all its element's atoms, and its marks are the means around their 10% and 90% points. Its count includes its share of the bonds, so a formally empty shell has one too.", "Energies are from the valence-band top, and states are counted down to −12 eV, or −17 for As 4s, As 4p and S 3p. A shell may have gaps between its marks, so its centre is a mean and needn't be a level. Weight in a distant band can pull a mark far out, and the centre too.", "The shares of the highest filled and the lowest empty state are means over any states that are degenerate with them. Those within 0.3 eV can differ, since a flatter band nearby can outweigh that state.", "The rest of the states lies in shells that aren't named, such as most elements' outer s, or in no orbital, as between the atoms. Most metals' empty p shells aren't projected on, so their neighbours' counts and shares take in part of that weight.", "The values leave out spin–orbit coupling.", "The remaining notes are on the crystal's structure and ground state.", "Nearly all the compounds of Fr from which the hull is built are copies of like elements' compounds, so a missing competing phase is likelier than usual.", "r²SCAN+rVV10 puts Cu's and Ag's filled d levels too high, so such a compound's gap is typically 0.6 to 1.1 eV too narrow, and can close."], "values": {"filled_shells": {"Ag 4d": {"electrons_per_atom": 9.8, "centre_eV": -2.77, "lower_mark_eV": -3.8, "upper_mark_eV": -0.8}, "As 4s": {"electrons_per_atom": 1.4, "centre_eV": -12.88, "lower_mark_eV": -15.3, "upper_mark_eV": -8.3}, "As 4p": {"electrons_per_atom": 2.7, "centre_eV": null, "lower_mark_eV": null, "upper_mark_eV": -3.5}, "S 3p": {"electrons_per_atom": 4.8, "centre_eV": -2.0, "lower_mark_eV": -5.4, "upper_mark_eV": -0.3}}, "shares_within_0.3_eV_of_the_valence_band_top_percent": {"S 3p": 76, "Ag 4d": 20, "the rest": 4}, "shares_within_0.3_eV_of_the_conduction_band_bottom_percent": {"S 3p": 56, "As 4s": 23, "Ag 4d": 1, "As 4p": 1, "the rest": 19}, "shares_of_the_highest_filled_state_percent": {"S 3p": 76, "Ag 4d": 21, "the rest": 3}, "shares_of_the_lowest_empty_state_percent": {"S 3p": 48, "As 4s": 19, "Ag 4d": 1, "the rest": 32}}, "structure": {"cell": {"a": 6.818, "b": 7.262, "c": 11.018, "alpha": 74.45, "beta": 75.81, "gamma": 71.45}, "sites": [["Fr", "2i", 0.2206, 0.2509, 0.0964], ["Fr", "2i", 0.2624, 0.0112, 0.6918], ["Ag", "2i", 0.1345, 0.5809, 0.5797], ["As", "2i", 0.3576, 0.6303, 0.2707], ["S", "2i", 0.2448, 0.8516, 0.3901], ["S", "2i", 0.2385, 0.7467, 0.0933], ["S", "2i", 0.2595, 0.3648, 0.3838], ["S", "2i", 0.2986, 0.4558, 0.772]], "relaxed_in": "r²SCAN+rVV10", "starting_structure": "a guess, made by putting other elements into another crystal's structure, with its cell estimated from like compounds, by learned potentials and a fit to DFT's volumes"}, "ground_state": {"method": "r²SCAN+rVV10", "program": "our DFT code", "energy_above_hull_meV_per_atom": 0, "magnetic_order": "none"}, "notes_on_the_results": {"notes": ["Part of As 4p lies far down, among the s bands, which pull its lower mark down to −12.5 eV, and can pull its centre too, which comes out at −6.82 eV, so neither is given as a value."]}, "run_times": {"this_property": ["Our DFT code, r²SCAN+rVV10 single point with density of states (16 atoms, 48 k-points, 486-point k-mesh for the density of states): 2.3 min on 16 vCPUs (Intel Xeon)."]}}